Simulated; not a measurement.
{"material": "Ia-3 Ho₂O₃(110) on Fm-3m SrF₂(110)", "family": "junctions of semiconductors and insulators", "design": {"substrate": "SrF2", "film": "Ho2O3", "fit": 1}, "method": "One abrupt interface between two stoichiometric slabs in vacuum, at 0 K, with the film strained to the substrate. Indices are on the axes of each space group's standard setting. Each crystal was relaxed beforehand in r²SCAN+rVV10 in VASP. The learned potential PET-MAD ranked its faces and endings, and with D3 chose the arrangement, and but for magnetic metals and some other magnets set the film's thinning and inner displacements and each slab's far face, which DFT holds as they are. r²SCAN+rVV10 in our DFT code (PAW, 480 eV, dipole correction) relaxed up to 6 Å on each side of the interface, and the same atoms of each slab alone, for up to three pairs of endings. The values are those of the pair with the highest work of separation less the cost of its two cuts, which is the potential's less what the bare slabs gain in DFT. Band edges are those of the unstrained bulk crystals in HSE06, plus any spin–orbit shift from r²SCAN in VASP, lined up by the atoms' potentials in each slab's middle, and followed to the interface along any field there.", "check_against_measurements": {"summary": "The valence offsets were compared with published measurements on 103 pairs, whatever face was measured, and the conduction offsets on 40, many of them derived from measured gaps. They were 0.91 and 0.93 eV off (root mean square). Half of the valence offsets were within 0.38 eV, but 19 missed by over 1 eV, and the worst by 3.9 eV. Sorted afterwards, those with a face that is said to be made neutral by a partly filled plane, or with a warning of a field, did no better than predicting no change, and those with a gap of over 6 eV were about 1.2 eV off. The work and the dipole are unchecked. About a fifth of the library was added after this comparison: most of its magnets, ordered alloys and semimetals, every crystal of over 24 atoms, and those with Pr, Nd or a noble gas.", "properties": {"valence offset": {"bar": "missed, with a mean error in a change of 0.92 eV, against a bar of 0.35 and 1.76 for predicting no change", "least_change_taken_as_resolved": "0.95 eV"}, "conduction offset": {"bar": "missed, with a mean error in a change of 0.70 eV, against a bar of 0.35 and 1.42 for predicting no change", "least_change_taken_as_resolved": "0.95 eV"}}}, "known_limit": "Where our DFT code holds a lanthanide's 4f shell in the core, it uses pslibrary's PAW files with an added f projector. That projector was set by agreement with VASP, so a repeat in VASP isn't wholly independent. Our DFT code often warns that a k-mesh, which is shifted off Γ, lacks the crystal's symmetry. For 107 bulk crystals with that warning, the HSE06 gaps were within 0.1 eV of VASP's. Its effect on the slabs is untested.", "warnings": ["The 4f electrons of Ho are held in the core, as for a trivalent atom, by pslibrary's PAW files with an added f projector that was set by agreement with VASP.", "Only those faces of Ho₂O₃ that have small cells were tried, so it may have one of lower energy.", "Nothing tests how far the two crystals would react in time, or whether this interface could be grown. Other faces, endings or oxygen contents can give very different values."], "substrate": {"formula": "SrF2", "space_group": "Fm-3m", "lattice_lengths_A": [5.774, 5.774, 5.774], "face": "(110)", "cells_in_the_ending": 1, "outer_planes_before_relaxing": "SrF₂, SrF₂ at 2.0 Å", "on_the_relaxed_bare_face": "each element's outermost atom lies at a depth of 0.0 Å for F and 0.1 Å for Sr", "hse06_gap_eV": 9.07, "r2scan_rvv10_gap_without_spin_orbit_coupling_eV": 7.5, "spin_orbit_coupling_included": true, "bare_ionisation_energy_eV": 8.59, "bare_electron_affinity_eV": -0.48}, "film": {"formula": "Ho2O3", "space_group": "Ia-3", "lattice_lengths_A": [10.5, 10.5, 10.5], "face": "(110)", "cells_in_the_ending": 1, "outer_planes_before_relaxing": "Ho₃O₃, HoO₃ at 0.4 Å, HoO₃ at 1.9 Å, Ho₃O₂ at 2.2 Å", "on_the_relaxed_bare_face": "each element's outermost atom lies at a depth of 0.0 Å for O and 0.0 Å for Ho", "note": "The lattice lengths are the unstrained crystal's, and the bare levels the strained film's.", "hse06_gap_eV": 5.54, "r2scan_rvv10_gap_without_spin_orbit_coupling_eV": 4.48, "spin_orbit_coupling_included": true, "bare_ionisation_energy_eV": 5.85, "bare_electron_affinity_eV": 0.31}, "fit": "2 cells of Ho₂O₃(110) on 6 of SrF₂(110), with [001] along [1-1-1], in 141.4 Å² and 362 atoms; the film is strained by −4.8% and −4.8% in the plane and +4.9% along its normal", "values": {"valence_offset_eV": 3.15, "conduction_offset_eV": -0.38, "work_of_separation_J_per_m2": 1.05, "shortest_distance_across_A": 2.24, "interface_dipole_eV": 0.41, "alignment": "straddling (type I), with the lower conduction edge in Ho₂O₃ and the higher valence edge in Ho₂O₃"}, "standard_errors": {"valence_offset_eV": 0.08, "conduction_offset_eV": 0.08, "interface_dipole_eV": 0.21, "shortest_distance_across_A": 0.01}, "definitions": {"valence_offset_eV": "The film's valence edge less the substrate's.", "conduction_offset_eV": "The film's conduction edge less the substrate's.", "work_of_separation_J_per_m2": "The energy to part the interface into two relaxed slabs, with the film still strained.", "shortest_distance_across_A": "The shortest distance between an atom of the substrate and one of the film.", "interface_dipole_eV": "How far joining raises the film's levels against the substrate's, from where a common vacuum level puts them.", "standard_errors": "Rough allowances for tied endings, a field in a slab, charge in r²SCAN's bands or a semimetal's gap on the k-mesh. They aren't statistical, and leave out the method's own error."}, "search": ["the learned potential PET-MAD, with D3's dispersion, relaxed 32 placings of 2 pairs of endings, and has a work of separation of 1.05 J/m² for this one", "SrF₂ ends, before relaxing and in one cell of its face, in SrF₂, SrF₂ at 2.0 Å", "Ho₂O₃ ends, before relaxing and in one cell of its face, in Ho₃O₃, HoO₃ at 0.4 Å, HoO₃ at 1.9 Å, Ho₃O₂ at 2.2 Å", "the potential has no spin, and was given Y in place of Ho"], "other_endings": ["in the same DFT with Ho₂O₃ ending in HoO₃, Ho₃O₂ at 0.4 Å, O at 0.6 Å, Ho₃O₃ at 2.1 Å, which ranks 0.01 J/m² behind: valence offset +3.31 eV, conduction offset −0.22 eV, dipole +0.83 eV and work of separation 1.04 J/m², with a bare ionisation energy of 6.11 eV for Ho₂O₃ and Ho–F nearest across (its joined cell's furthest atom, of F, moved 1.88 Å; less sure, for a rearranged joined cell)", "another pair of endings ties with the first, in this ranking or in the potential's alone, so its values could have come first"], "bonding": "shortest distance across 2.24 Å (Ho–F, the film's atom first); contacts within 1.17 times their covalent radii and 0.7 Å of both atoms' shortest: Ho–F 5.7 per nm² at 2.24–2.43 Å, O–Sr 6.4 per nm² at 2.48–3.00 Å", "structure": {"cell_A": [[8.165, 5.774, 0.0], [-8.165, 11.548, 0.0], [0.0, 0.0, 50.4]], "symbols": "Sr F F Sr F F Sr F F Sr F F Sr F F Sr F F Sr F F Sr F F Sr F F Sr F F Sr F F Sr F F Sr F F Sr F F Sr F F Sr F F Sr F F Sr F F Sr F F Sr F F Sr F F Sr F F Sr F F Sr F F Sr F F Sr F F Sr F F Sr F F Sr F F Sr F F Sr F F Sr F F Sr F F Sr F F Sr F F Sr F F Sr F F Sr F F Sr F F Sr F F Sr F F Sr F F Sr F F Sr F F Sr F F Sr F F Sr F F Sr F F Sr F F Sr F F Sr F F Sr F F Sr F F Sr F F O Ho O O Ho Ho O O Ho O Ho O O O Ho Ho O O O Ho O Ho O O Ho Ho O O Ho O Ho O O O Ho Ho O O O Ho O Ho O O Ho Ho O O Ho O Ho O O O Ho Ho O O O Ho O Ho O O Ho Ho O O Ho O Ho O O O Ho Ho O O O Ho O Ho O O Ho Ho O O Ho O Ho O O O Ho Ho O O O Ho O Ho O O Ho Ho O O Ho O Ho O O O Ho Ho O O O Ho O Ho O O Ho Ho O O Ho O Ho O O O Ho Ho O O O Ho O Ho O O Ho Ho O O Ho O Ho O O O Ho Ho O O O Ho O Ho O O Ho Ho O O Ho O Ho O O O Ho Ho O O O Ho O Ho O O Ho Ho O O Ho O Ho O O O Ho Ho O O O Ho", "substrate_atoms": 162, "positions_from_the_learned_potential_A": [[4.08, 11.55, 7.01], [-2.04, 7.13, 6.88], [-2.04, 10.19, 6.87], [-2.04, 8.66, 8.83], [-4.08, 10.1, 8.92], [-4.08, 7.22, 8.92], [4.08, 11.55, 10.95], [-2.04, 7.22, 10.92], [-2.04, 10.1, 10.92], [-2.04, 8.66, 12.98], [-4.08, 10.1, 12.98], [-4.08, 7.22, 12.98], [-4.08, 5.77, 15.02], [-2.04, 7.22, 15.02], [-2.04, 10.1, 15.02], [-2.04, 8.66, 17.06], [-4.08, 10.1, 17.06], [-4.08, 7.22, 17.06], [4.06, 11.55, 19.03], [-2.03, 7.2, 19.12], [-2.1, 10.08, 19.11], [-2.03, 8.6, 21.22], [-4.12, 10.06, 21.29], [-4.11, 7.21, 21.02], [4.09, 11.45, 22.9], [-2.0, 6.93, 23.0], [-1.83, 10.05, 23.35], [-4.08, 11.55, 7.01], [-2.04, 12.9, 6.88], [6.13, 4.42, 6.87], [-2.04, 14.43, 8.83], [4.08, 4.33, 8.92], [-4.08, 12.99, 8.92], [-4.08, 11.55, 10.95], [-2.04, 12.99, 10.92], [-2.04, 15.87, 10.92], [-2.04, 14.43, 12.98], [4.08, 4.33, 12.98], [-4.08, 12.99, 12.98], [-4.08, 11.55, 15.02], [-2.04, 12.99, 15.02], [-2.04, 15.88, 15.02], [-2.04, 14.43, 17.06], [4.08, 4.33, 17.06], [-4.08, 12.99, 17.06], [-4.05, 11.54, 19.12], [-1.98, 13.03, 19.18], [6.12, 4.33, 19.13], [-2.05, 14.48, 21.27], [4.09, 4.45, 21.15], [-3.95, 12.98, 21.17], [-4.28, 11.45, 23.26], [-2.35, 12.95, 23.71], [6.14, 4.64, 23.04], [-0.0, 17.32, 7.01], [-6.12, 12.9, 6.88], [2.04, 4.42, 6.87], [2.04, 2.89, 8.83], [0.0, 4.33, 8.92], [0.0, 1.45, 8.92], [8.16, 5.77, 10.95], [2.04, 1.45, 10.92], [2.04, 4.33, 10.92], [2.04, 2.89, 12.98], [0.0, 4.33, 12.98], [-0.0, 1.44, 12.98], [-0.0, 0.0, 15.02], [2.04, 1.44, 15.02], [2.04, 4.33, 15.02], [2.04, 2.89, 17.06], [-0.0, 4.33, 17.06], [0.0, 1.44, 17.06], [-8.14, 11.52, 19.01], [-6.07, 12.99, 19.1], [2.04, 4.36, 19.09], [2.18, 2.92, 21.08], [0.02, 4.23, 21.21], [-0.02, 1.56, 20.89], [0.06, 0.16, 22.77], [-6.1, 12.84, 22.73], [2.4, 4.35, 23.39], [-0.0, 5.77, 7.01], [2.04, 7.13, 6.88], [2.04, 10.19, 6.87], [2.04, 8.66, 8.83], [0.0, 10.1, 8.92], [0.0, 7.22, 8.92], [-0.0, 5.77, 10.95], [2.04, 7.22, 10.92], [2.04, 10.1, 10.92], [2.04, 8.66, 12.98], [0.0, 10.1, 12.98], [0.0, 7.22, 12.98], [-0.0, 5.77, 15.02], [2.04, 7.22, 15.02], [2.04, 10.1, 15.02], [2.04, 8.66, 17.06], [0.0, 10.1, 17.06], [0.0, 7.22, 17.06], [0.01, 5.8, 19.09], [2.04, 7.24, 19.13], [2.03, 10.12, 19.1], [1.9, 8.73, 21.17], [-0.13, 10.02, 21.01], [0.05, 7.08, 21.2], [-0.14, 5.41, 23.21], [1.78, 7.14, 23.39], [1.88, 10.68, 22.64], [-0.0, 11.55, 7.01], [2.04, 12.9, 6.88], [-6.12, 10.19, 6.87], [2.04, 14.43, 8.83], [0.0, 15.87, 8.92], [0.0, 12.99, 8.92], [-0.0, 11.55, 10.95], [2.04, 12.99, 10.92], [-6.12, 10.1, 10.92], [2.04, 14.43, 12.98], [-0.0, 15.88, 12.98], [0.0, 12.99, 12.98], [-0.0, 11.55, 15.02], [2.04, 12.99, 15.02], [-6.12, 10.1, 15.02], [2.04, 14.43, 17.06], [-0.0, 15.88, 17.06], [-0.0, 12.99, 17.06], [-0.03, 11.53, 19.13], [1.96, 13.0, 19.16], [-6.07, 10.09, 19.15], [2.05, 14.38, 21.22], [0.06, 15.84, 21.02], [-0.01, 13.05, 21.58], [0.01, 11.77, 23.71], [-5.25, 7.61, 23.58], [-6.51, 10.0, 23.42], [4.08, 5.77, 7.01], [6.13, 7.13, 6.88], [-2.04, 4.42, 6.87], [6.12, 8.66, 8.83], [4.08, 10.1, 8.92], [4.08, 7.22, 8.92], [4.08, 5.77, 10.95], [6.12, 7.22, 10.92], [-2.04, 4.33, 10.92], [-2.04, 2.89, 12.98], [4.08, 10.1, 12.98], [4.08, 7.22, 12.98], [4.08, 5.77, 15.02], [6.12, 7.22, 15.02], [-2.04, 4.33, 15.02], [-2.04, 2.89, 17.06], [4.08, 10.1, 17.06], [4.08, 7.22, 17.06], [4.07, 5.79, 19.07], [6.09, 7.21, 19.09], [-2.0, 4.33, 19.11], [6.12, 8.64, 21.07], [4.13, 10.02, 21.01], [4.03, 7.32, 21.17], [4.14, 6.07, 23.14], [6.33, 7.28, 23.26], [-2.28, 4.2, 23.57], [3.91, 9.16, 43.53], [5.96, 4.44, 43.41], [6.16, 6.59, 43.46], [1.63, 3.09, 43.38], [3.89, 7.06, 43.2], [-0.05, 4.27, 43.1], [-1.95, 5.2, 43.4], [-6.47, 10.32, 42.98], [1.94, 9.71, 42.94], [3.99, 4.84, 42.91], [5.07, 9.84, 41.8], [0.88, 5.1, 41.39], [-1.42, 16.1, 41.41], [-1.03, 3.22, 41.49], [6.68, 6.86, 41.32], [2.74, 12.65, 41.35], [0.66, 0.78, 41.11], [4.56, 7.65, 41.2], [3.12, 10.53, 41.18], [0.8, 15.88, 40.98], [-4.25, 7.75, 39.66], [-0.33, 4.24, 39.59], [-2.54, 4.82, 39.59], [2.17, 7.77, 39.36], [1.93, 9.94, 39.32], [-2.19, 15.7, 39.32], [1.64, 3.43, 39.27], [6.32, 6.39, 39.11], [4.12, 6.96, 39.05], [-0.13, 14.99, 38.99], [3.03, 12.67, 37.65], [0.69, 0.66, 37.51], [-0.78, 3.56, 37.49], [3.15, 10.44, 37.49], [-2.88, 4.39, 37.35], [-7.07, 10.08, 37.36], [4.83, 8.05, 37.23], [-2.96, 6.65, 37.22], [2.95, 6.11, 37.2], [6.9, 7.19, 37.07], [-0.11, 6.33, 35.73], [1.87, 1.46, 35.7], [2.06, 12.4, 35.64], [5.89, 6.08, 35.47], [-0.14, 4.16, 35.41], [3.95, 7.05, 35.41], [2.0, 8.02, 35.35], [-2.34, 4.59, 35.18], [-2.15, 6.86, 35.12], [-0.16, 1.99, 35.09], [0.99, 15.57, 33.75], [4.93, 7.99, 33.62], [2.68, 10.34, 33.6], [3.06, 6.05, 33.59], [2.6, 12.6, 33.46], [6.79, 6.9, 33.46], [-3.42, 6.55, 33.33], [0.5, 4.77, 33.33], [-0.96, 16.33, 33.31], [4.86, 10.08, 33.17], [-0.15, 1.97, 31.84], [3.78, 7.14, 31.8], [-6.59, 10.61, 31.75], [-1.92, 4.89, 31.58], [-2.18, 15.71, 31.52], [1.9, 9.94, 31.52], [5.72, 6.32, 31.46], [2.23, 12.15, 31.29], [0.03, 4.07, 31.23], [3.96, 9.24, 31.19], [7.12, 6.91, 29.8], [-3.38, 6.4, 29.71], [3.31, 6.39, 29.68], [-0.94, 16.21, 29.71], [-6.97, 10.18, 29.54], [-3.01, 4.28, 29.49], [0.76, 5.16, 29.39], [1.14, 0.88, 29.37], [-1.13, 3.25, 29.39], [2.85, 13.01, 29.3], [3.99, 9.17, 27.79], [5.93, 4.32, 27.92], [6.11, 6.57, 27.83], [1.75, 3.15, 27.53], [3.93, 6.99, 27.56], [-0.18, 4.22, 27.48], [-2.16, 5.1, 27.46], [-6.44, 10.27, 27.33], [1.98, 9.83, 27.21], [3.86, 4.8, 27.2], [5.13, 9.6, 25.83], [0.82, 5.16, 25.6], [-1.4, 16.01, 25.91], [-1.06, 2.94, 26.02], [6.64, 6.69, 25.62], [2.84, 12.81, 25.76], [0.6, 0.5, 25.3], [4.45, 7.38, 25.41], [3.42, 10.83, 25.32], [0.63, 15.63, 25.49], [-4.25, 12.05, 43.53], [-2.21, 7.32, 43.41], [-2.01, 9.48, 43.46], [1.63, 11.75, 43.38], [-4.27, 9.94, 43.2], [-0.05, 12.93, 43.1], [-1.95, 13.86, 43.4], [1.7, 7.43, 42.98], [-6.23, 12.59, 42.94], [-4.18, 7.73, 42.91], [-3.09, 12.73, 41.8], [0.88, 13.76, 41.39], [-1.42, 7.44, 41.41], [-1.03, 11.88, 41.49], [-1.48, 9.75, 41.32], [2.74, 3.99, 41.35], [0.66, 9.44, 41.11], [-3.6, 10.54, 41.2], [-5.05, 13.42, 41.18], [0.8, 7.22, 40.98], [3.92, 4.86, 39.66], [-0.33, 12.9, 39.59], [-2.54, 13.48, 39.59], [-6.0, 10.66, 39.36], [-6.23, 12.83, 39.32], [-2.19, 7.04, 39.32], [1.64, 12.09, 39.27], [-1.85, 9.28, 39.11], [-4.04, 9.85, 39.05], [-0.13, 6.33, 38.99], [3.03, 4.01, 37.65], [0.69, 9.32, 37.51], [-0.78, 12.22, 37.49], [-5.02, 13.33, 37.49], [-2.88, 13.05, 37.35], [1.1, 7.2, 37.36], [-3.33, 10.94, 37.23], [5.2, 3.76, 37.22], [-5.21, 8.99, 37.2], [-1.26, 10.08, 37.07], [-0.11, 14.99, 35.73], [1.87, 10.12, 35.7], [2.06, 3.73, 35.64], [-2.27, 8.97, 35.47], [-0.14, 12.82, 35.41], [-4.22, 9.94, 35.41], [-6.17, 10.9, 35.35], [-2.34, 13.25, 35.18], [-2.15, 15.52, 35.12], [-0.16, 10.65, 35.09], [0.99, 6.91, 33.75], [-3.23, 10.88, 33.62], [-5.48, 13.22, 33.6], [-5.11, 8.93, 33.59], [2.6, 3.93, 33.46], [-1.37, 9.79, 33.46], [4.74, 3.66, 33.33], [0.5, 13.43, 33.33], [-0.96, 7.67, 33.31], [-3.31, 12.97, 33.17], [-0.15, 10.63, 31.84], [-4.39, 10.03, 31.8], [1.57, 7.72, 31.75], [-1.92, 13.55, 31.58], [-2.18, 7.05, 31.52], [-6.26, 12.82, 31.52], [-2.44, 9.21, 31.46], [2.23, 3.49, 31.29], [0.03, 12.73, 31.23], [-4.21, 12.12, 31.19], [-1.04, 9.77, 29.83], [4.74, 3.53, 29.73], [-4.85, 9.37, 29.71], [-0.91, 7.54, 29.72], [1.23, 7.28, 29.56], [-2.99, 12.96, 29.56], [0.77, 13.81, 29.42], [1.17, 9.57, 29.38], [-1.12, 11.87, 29.43], [2.77, 4.24, 29.22], [-4.23, 12.18, 27.9], [-2.15, 7.21, 27.89], [-2.01, 9.48, 27.85], [1.93, 11.91, 27.63], [-4.17, 10.02, 27.64], [-0.12, 12.71, 27.57], [-2.01, 13.76, 27.61], [1.74, 7.53, 27.39], [-6.27, 12.58, 27.07], [-4.17, 7.85, 27.33], [-3.0, 12.72, 25.97], [0.82, 13.49, 25.58], [-1.23, 7.42, 25.88], [-1.11, 11.63, 25.98], [-1.62, 9.58, 25.58], [2.62, 3.92, 25.64], [0.64, 9.52, 25.48], [-3.7, 10.56, 25.54], [-4.95, 13.46, 25.42], [0.85, 7.36, 25.47]], "relaxed_positions_A": [[4.08, 11.55, 7.01], [-2.04, 7.13, 6.88], [-2.04, 10.19, 6.87], [-2.04, 8.66, 8.83], [-4.08, 10.1, 8.92], [-4.08, 7.22, 8.92], [4.08, 11.55, 10.95], [-2.04, 7.22, 10.92], [-2.04, 10.1, 10.92], [-2.04, 8.66, 12.98], [-4.08, 10.1, 12.98], [-4.08, 7.22, 12.98], [-4.08, 5.77, 15.02], [-2.04, 7.22, 15.02], [-2.04, 10.1, 15.02], [-2.04, 8.66, 17.06], [-4.08, 10.1, 17.06], [-4.08, 7.22, 17.06], [4.06, 11.54, 19.04], [-2.03, 7.2, 19.11], [-2.11, 10.09, 19.1], [-2.04, 8.6, 21.22], [-4.13, 10.06, 21.28], [-4.12, 7.2, 21.01], [4.08, 11.43, 22.9], [-2.02, 6.9, 22.96], [-1.79, 10.05, 23.34], [-4.08, 11.55, 7.01], [-2.04, 12.9, 6.88], [6.13, 4.42, 6.87], [-2.04, 14.43, 8.83], [4.08, 4.33, 8.92], [-4.08, 12.99, 8.92], [-4.08, 11.55, 10.95], [-2.04, 12.99, 10.92], [-2.04, 15.87, 10.92], [-2.04, 14.43, 12.98], [4.08, 4.33, 12.98], [-4.08, 12.99, 12.98], [-4.08, 11.55, 15.02], [-2.04, 12.99, 15.02], [-2.04, 15.88, 15.02], [-2.04, 14.43, 17.06], [4.08, 4.33, 17.06], [-4.08, 12.99, 17.06], [-4.06, 11.54, 19.13], [-1.99, 13.02, 19.15], [6.11, 4.34, 19.12], [-2.05, 14.47, 21.27], [4.08, 4.44, 21.14], [-3.95, 12.99, 21.14], [-4.27, 11.45, 23.25], [-2.35, 12.96, 23.68], [6.12, 4.63, 22.99], [-0.0, 17.32, 7.01], [-6.12, 12.9, 6.88], [2.04, 4.42, 6.87], [2.04, 2.89, 8.83], [0.0, 4.33, 8.92], [0.0, 1.45, 8.92], [8.16, 5.77, 10.95], [2.04, 1.45, 10.92], [2.04, 4.33, 10.92], [2.04, 2.89, 12.98], [0.0, 4.33, 12.98], [0.0, 1.44, 12.98], [0.0, 0.0, 15.02], [2.04, 1.44, 15.02], [2.04, 4.33, 15.02], [2.04, 2.89, 17.06], [0.0, 4.33, 17.06], [0.0, 1.44, 17.06], [-8.14, 11.52, 19.02], [-6.07, 12.99, 19.09], [2.03, 4.35, 19.08], [2.17, 2.93, 21.09], [0.01, 4.23, 21.22], [-0.03, 1.55, 20.89], [0.05, 0.14, 22.77], [-6.1, 12.78, 22.66], [2.38, 4.33, 23.36], [-0.0, 5.77, 7.01], [2.04, 7.13, 6.88], [2.04, 10.19, 6.87], [2.04, 8.66, 8.83], [0.0, 10.1, 8.92], [0.0, 7.22, 8.92], [-0.0, 5.77, 10.95], [2.04, 7.22, 10.92], [2.04, 10.1, 10.92], [2.04, 8.66, 12.98], [0.0, 10.1, 12.98], [0.0, 7.22, 12.98], [0.0, 5.77, 15.02], [2.04, 7.22, 15.02], [2.04, 10.1, 15.02], [2.04, 8.66, 17.06], [0.0, 10.1, 17.06], [0.0, 7.22, 17.06], [0.0, 5.79, 19.11], [2.04, 7.24, 19.11], [2.03, 10.11, 19.08], [1.9, 8.72, 21.17], [-0.13, 9.96, 20.96], [0.05, 7.07, 21.2], [-0.17, 5.41, 23.25], [1.77, 7.15, 23.39], [1.86, 10.7, 22.57], [-0.0, 11.55, 7.01], [2.04, 12.9, 6.88], [-6.12, 10.19, 6.87], [2.04, 14.43, 8.83], [0.0, 15.87, 8.92], [0.0, 12.99, 8.92], [-0.0, 11.55, 10.95], [2.04, 12.99, 10.92], [-6.12, 10.1, 10.92], [2.04, 14.43, 12.98], [0.0, 15.88, 12.98], [0.0, 12.99, 12.98], [0.0, 11.55, 15.02], [2.04, 12.99, 15.02], [-6.12, 10.1, 15.02], [2.04, 14.43, 17.06], [0.0, 15.88, 17.06], [0.0, 12.99, 17.06], [-0.03, 11.53, 19.16], [1.97, 13.0, 19.15], [-6.08, 10.08, 19.13], [2.05, 14.37, 21.23], [0.06, 15.83, 21.01], [-0.02, 13.02, 21.52], [0.04, 11.79, 23.71], [-5.3, 7.59, 23.55], [-6.51, 9.99, 23.42], [4.08, 5.77, 7.01], [6.13, 7.13, 6.88], [-2.04, 4.42, 6.87], [6.12, 8.66, 8.83], [4.08, 10.1, 8.92], [4.08, 7.22, 8.92], [4.08, 5.77, 10.95], [6.12, 7.22, 10.92], [-2.04, 4.33, 10.92], [-2.04, 2.89, 12.98], [4.08, 10.1, 12.98], [4.08, 7.22, 12.98], [4.08, 5.77, 15.02], [6.12, 7.22, 15.02], [-2.04, 4.33, 15.02], [-2.04, 2.89, 17.06], [4.08, 10.1, 17.06], [4.08, 7.22, 17.06], [4.07, 5.79, 19.08], [6.08, 7.21, 19.09], [-2.01, 4.33, 19.1], [6.11, 8.64, 21.09], [4.12, 10.0, 20.99], [4.03, 7.3, 21.18], [4.14, 6.06, 23.16], [6.33, 7.27, 23.26], [-2.3, 4.18, 23.54], [3.92, 9.17, 43.4], [5.96, 4.44, 43.28], [6.16, 6.6, 43.33], [1.64, 3.09, 43.24], [3.9, 7.06, 43.07], [-0.04, 4.27, 42.97], [-1.94, 5.21, 43.27], [-6.46, 10.32, 42.85], [1.95, 9.71, 42.81], [3.99, 4.85, 42.78], [5.08, 9.84, 41.67], [0.89, 5.1, 41.26], [-1.41, 16.1, 41.28], [-1.03, 3.23, 41.36], [6.69, 6.87, 41.19], [2.75, 12.65, 41.22], [0.66, 0.79, 40.98], [4.57, 7.66, 41.06], [3.12, 10.53, 41.05], [0.8, 15.88, 40.85], [-4.24, 7.75, 39.53], [-0.32, 4.25, 39.46], [-2.53, 4.82, 39.46], [2.18, 7.78, 39.23], [1.94, 9.95, 39.19], [-2.19, 15.71, 39.19], [1.64, 3.43, 39.14], [6.32, 6.4, 38.98], [4.13, 6.97, 38.92], [-0.13, 15.0, 38.85], [3.03, 12.68, 37.51], [0.69, 0.66, 37.38], [-0.77, 3.56, 37.36], [3.15, 10.44, 37.36], [-2.87, 4.4, 37.22], [-7.06, 10.09, 37.22], [4.84, 8.06, 37.09], [-2.95, 6.66, 37.09], [2.96, 6.11, 37.07], [6.91, 7.2, 36.94], [-0.11, 6.34, 35.6], [1.88, 1.47, 35.56], [2.07, 12.4, 35.51], [5.9, 6.09, 35.34], [-0.13, 4.17, 35.28], [3.95, 7.05, 35.28], [2.0, 8.02, 35.22], [-2.33, 4.6, 35.05], [-2.14, 6.87, 34.99], [-0.16, 2.0, 34.96], [1.0, 15.57, 33.62], [4.94, 8.0, 33.49], [2.69, 10.34, 33.47], [3.06, 6.05, 33.46], [2.61, 12.6, 33.33], [6.8, 6.91, 33.33], [-3.42, 6.55, 33.2], [0.51, 4.77, 33.19], [-0.96, 16.34, 33.18], [4.87, 10.09, 33.04], [-0.14, 1.98, 31.71], [3.79, 7.15, 31.67], [-6.58, 10.62, 31.62], [-1.91, 4.9, 31.44], [-2.17, 15.71, 31.39], [1.91, 9.94, 31.38], [5.73, 6.33, 31.33], [2.24, 12.16, 31.15], [0.03, 4.08, 31.1], [3.96, 9.24, 31.06], [7.14, 6.92, 29.71], [-3.38, 6.41, 29.6], [3.3, 6.38, 29.58], [-0.93, 16.22, 29.6], [-6.97, 10.18, 29.45], [-2.98, 4.3, 29.41], [0.77, 5.18, 29.3], [1.14, 0.88, 29.26], [-1.12, 3.25, 29.28], [2.85, 13.03, 29.21], [4.02, 9.17, 27.72], [5.92, 4.34, 27.84], [6.1, 6.58, 27.76], [1.75, 3.16, 27.46], [3.94, 7.0, 27.5], [-0.17, 4.24, 27.42], [-2.15, 5.12, 27.39], [-6.41, 10.3, 27.27], [2.0, 9.84, 27.17], [3.87, 4.82, 27.11], [5.13, 9.61, 25.8], [0.85, 5.2, 25.58], [-1.36, 16.04, 25.87], [-1.05, 2.97, 25.95], [6.66, 6.73, 25.6], [2.83, 12.81, 25.72], [0.62, 0.53, 25.27], [4.48, 7.42, 25.38], [3.42, 10.85, 25.28], [0.66, 15.66, 25.47], [-4.25, 12.06, 43.4], [-2.2, 7.33, 43.28], [-2.0, 9.49, 43.33], [1.64, 11.75, 43.24], [-4.27, 9.95, 43.07], [-0.04, 12.93, 42.97], [-1.94, 13.87, 43.27], [1.71, 7.44, 42.85], [-6.22, 12.6, 42.81], [-4.17, 7.73, 42.78], [-3.09, 12.73, 41.67], [0.89, 13.76, 41.26], [-1.41, 7.44, 41.28], [-1.03, 11.89, 41.36], [-1.47, 9.76, 41.19], [2.75, 3.99, 41.22], [0.66, 9.45, 40.98], [-3.59, 10.55, 41.06], [-5.04, 13.42, 41.05], [0.8, 7.22, 40.85], [3.92, 4.86, 39.53], [-0.32, 12.91, 39.46], [-2.53, 13.48, 39.46], [-5.99, 10.67, 39.23], [-6.23, 12.83, 39.19], [-2.19, 7.05, 39.19], [1.64, 12.09, 39.14], [-1.84, 9.29, 38.98], [-4.04, 9.86, 38.92], [-0.13, 6.34, 38.85], [3.03, 4.02, 37.51], [0.69, 9.32, 37.38], [-0.77, 12.22, 37.36], [-5.01, 13.33, 37.36], [-2.87, 13.06, 37.22], [1.1, 7.2, 37.22], [-3.33, 10.94, 37.09], [5.21, 3.77, 37.09], [-5.2, 9.0, 37.07], [-1.26, 10.09, 36.94], [-0.11, 15.0, 35.6], [1.88, 10.13, 35.56], [2.07, 3.74, 35.51], [-2.26, 8.97, 35.34], [-0.13, 12.83, 35.28], [-4.21, 9.94, 35.28], [-6.16, 10.91, 35.22], [-2.33, 13.26, 35.05], [-2.14, 15.53, 34.99], [-0.16, 10.66, 34.96], [1.0, 6.91, 33.62], [-3.22, 10.88, 33.49], [-5.48, 13.23, 33.47], [-5.1, 8.94, 33.46], [2.61, 3.94, 33.33], [-1.36, 9.79, 33.33], [4.75, 3.67, 33.2], [0.51, 13.43, 33.19], [-0.96, 7.68, 33.18], [-3.3, 12.98, 33.04], [-0.14, 10.64, 31.71], [-4.38, 10.03, 31.67], [1.58, 7.73, 31.62], [-1.91, 13.56, 31.44], [-2.17, 7.05, 31.39], [-6.26, 12.83, 31.38], [-2.44, 9.21, 31.33], [2.24, 3.49, 31.15], [0.03, 12.74, 31.1], [-4.2, 12.13, 31.06], [-1.02, 9.78, 29.74], [4.74, 3.54, 29.62], [-4.86, 9.36, 29.61], [-0.9, 7.55, 29.6], [1.23, 7.28, 29.46], [-2.97, 12.98, 29.47], [0.77, 13.83, 29.32], [1.17, 9.57, 29.27], [-1.11, 11.87, 29.32], [2.78, 4.26, 29.13], [-4.21, 12.19, 27.82], [-2.17, 7.22, 27.81], [-2.03, 9.49, 27.78], [1.93, 11.92, 27.56], [-4.16, 10.03, 27.58], [-0.12, 12.73, 27.5], [-2.01, 13.78, 27.53], [1.78, 7.55, 27.33], [-6.24, 12.6, 27.01], [-4.17, 7.87, 27.25], [-3.0, 12.73, 25.93], [0.82, 13.52, 25.55], [-1.2, 7.44, 25.83], [-1.11, 11.64, 25.93], [-1.61, 9.6, 25.56], [2.61, 3.92, 25.61], [0.65, 9.55, 25.47], [-3.67, 10.58, 25.5], [-4.94, 13.47, 25.37], [0.86, 7.39, 25.44]], "largest_force_eV_per_A": 0.018}, "notes_on_the_results": {"warnings": ["In the slab of Ho₂O₃, the elements' potentials have shifted from the bulk's by amounts that differ by 0.28 eV, and their mean places its edges."]}, "run_times": ["structure search with the learned potential PET-MAD and D3 (362 atoms): 1,329 s on 16 vCPUs (AMD EPYC).", "r²SCAN+rVV10 potentials and edges of a bulk crystal in our DFT code, 2 runs (3 to 40 atoms): 8 to 13 s each on 16 vCPUs (Intel Xeon).", "HSE06 band edges of a bulk crystal in our DFT code (3 atoms): 9 s on 16 vCPUs (Intel Xeon).", "HSE06 band edges of a bulk crystal in our DFT code (40 atoms): 229 s on 60 vCPUs (Intel Xeon).", "r²SCAN+rVV10 relaxation of a slab in our DFT code, 5 runs (162 to 362 atoms): 115 to 2,566 s each on 16 vCPUs (Intel Xeon).", "r²SCAN+rVV10 single point of a slab in our DFT code, 5 runs (162 to 362 atoms): 111 to 665 s each on 16 vCPUs (Intel Xeon)."]}